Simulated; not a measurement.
{"material": "amorphous As₂₅Si₁₅Se₃₇.₈Te₂₂.₂", "family": "chalcogenide glasses", "design": {"Ge": 0, "As": 25, "Sb": 0, "Si": 15, "Ga": 0, "chalcogens": {"Se": 63, "Te": 37}}, "nominal_atomic_percent": {"As": 25, "Si": 15, "Se": 37.8, "Te": 22.2}, "method": "One small cell of this glass, which a learned potential quenched from the melt. r²SCAN-D3 in the DFT code relaxed the atoms without spin, in a cell whose volume the potential had set, and HSE06 was run on the result. A gap lies between a cell's highest filled and lowest empty levels at Γ. The gap without tail states leaves about four orbitals per hundred atoms out of each band. The formation energy is from the elements' crystals, with no correction. The quench is many orders of magnitude faster than any real melt's, and the glass has no hydrogen or pores, so a deposited film may be denser or lighter. This composition may crystallise or unmix when it is really melted. In tests r²SCAN-D3 lowered the potential's resting cells by 20 to 75 meV/atom, so the potential's structures are approximate.", "check_against_measurements": "None of these values has been checked against measurements.", "atoms_in_the_cell": {"As": 20, "Se": 30, "Si": 12, "Te": 18}, "shows_crystalline_order": false, "formation_energy_ev_per_atom": -0.114, "r2scan_gap_ev": 0.807, "r2scan_gap_without_tail_states_ev": 1.433, "hse06_gap_ev": 1.208, "hse06_gap_without_tail_states_ev": 1.886, "relaxation": {"converged": true, "steps": 13, "energy_change_ev": -1.827, "largest_force_left_ev_per_angstrom": 0.047}, "structure_from_the_learned_potential": {"cubic_cell_side_angstrom": 13.799, "positions_angstrom": {"As": [[13.314, 1.713, 6.131], [4.843, 2.798, 12.753], [11.543, 0.022, 1.018], [1.552, 11.037, 7.371], [5.615, 5.448, 5.642], [12.459, 9.816, 9.475], [12.245, 13.456, 3.379], [7.739, 2.427, 3.899], [5.046, 9.564, 12.738], [4.045, 3.94, 4.49], [11.925, 11.419, 0.526], [5.712, 0.818, 6.351], [1.926, 8.707, 6.545], [0.065, 0.484, 0.255], [10.087, 6.878, 5.954], [2.892, 1.528, 8.01], [4.24, 4.685, 2.118], [5.66, 12.485, 3.204], [6.019, 3.207, 1.123], [0.563, 11.886, 0.246]], "Se": [[4.487, 0.749, 2.674], [10.898, 3.48, 1.416], [1.492, 5.894, 9.114], [11.928, 4.826, 8.987], [5.885, 8.227, 0.783], [7.126, 5.027, 10.671], [7.428, 5.116, 0.626], [12.787, 7.906, 11.16], [12.404, 1.987, 3.907], [13.716, 3.592, 12.518], [8.907, 5.826, 4.133], [13.271, 11.34, 6.112], [6.663, 1.736, 9.565], [11.376, 11.761, 11.997], [9.222, 7.61, 9.495], [0.99, 10.42, 9.623], [9.055, 8.903, 12.88], [2.848, 7.751, 2.916], [4.906, 4.569, 7.777], [8.68, 2.093, 12.614], [10.471, 5.524, 12.413], [8.124, 11.184, 10.364], [12.627, 8.221, 7.625], [13.517, 6.242, 0.982], [2.262, 3.374, 1.566], [4.008, 11.238, 1.938], [5.827, 8.215, 10.889], [0.417, 3.949, 6.129], [8.727, 4.065, 7.429], [8.055, 12.363, 0.095]], "Si": [[6.847, 3.857, 8.727], [7.98, 8.97, 10.861], [6.867, 2.925, 11.5], [9.292, 4.022, 13.676], [1.279, 4.829, 0.081], [7.723, 4.318, 5.388], [4.624, 9.113, 2.454], [5.426, 2.025, 4.299], [12.146, 4.716, 13.747], [13.162, 6.737, 9.281], [0.225, 4.135, 8.385], [9.213, 11.108, 12.371]], "Te": [[5.152, 0.184, 12.835], [9.008, 11.733, 2.423], [2.544, 8.634, 12.705], [0.962, 13.202, 2.543], [9.105, 8.973, 2.611], [11.699, 12.152, 7.884], [8.152, 8.192, 7.239], [3.744, 13.002, 9.0], [1.893, 0.579, 5.739], [2.855, 13.177, 11.608], [8.207, 0.516, 5.609], [1.38, 9.514, 4.114], [3.192, 5.966, 12.647], [4.526, 8.813, 6.816], [6.168, 8.962, 4.46], [4.722, 12.265, 5.664], [10.964, 8.978, 4.604], [0.755, 1.922, 9.489]]}}, "structure_relaxed_by_dft": {"cubic_cell_side_angstrom": 13.799, "positions_angstrom": {"As": [[13.507, 1.719, 6.276], [4.889, 2.943, 12.677], [11.313, 0.106, 1.232], [1.311, 10.891, 7.107], [5.837, 5.332, 5.572], [12.196, 9.831, 9.456], [11.932, 13.445, 3.591], [8.144, 2.498, 3.732], [4.763, 9.74, 12.681], [4.371, 3.654, 4.481], [11.736, 11.56, 0.522], [6.442, 0.804, 6.347], [1.604, 8.46, 6.504], [13.758, 0.64, 0.835], [10.01, 7.347, 5.849], [3.191, 1.296, 7.82], [4.361, 4.629, 2.191], [5.717, 12.13, 3.535], [6.053, 3.194, 1.054], [0.398, 12.112, 0.193]], "Se": [[4.931, 0.501, 2.752], [10.906, 3.563, 1.528], [1.714, 6.006, 9.023], [12.306, 4.614, 9.355], [5.691, 8.336, 0.678], [7.4, 5.007, 10.636], [7.411, 5.155, 0.584], [13.16, 7.66, 11.573], [12.458, 1.918, 4.076], [13.759, 3.629, 12.756], [9.239, 5.85, 4.133], [12.963, 11.248, 5.898], [6.749, 1.72, 9.624], [11.099, 12.231, 12.078], [9.1, 7.918, 9.358], [0.599, 10.872, 9.372], [9.062, 9.092, 12.573], [2.643, 7.666, 2.764], [5.191, 4.514, 7.726], [8.785, 2.126, 12.71], [10.528, 5.648, 12.586], [7.944, 11.515, 10.223], [12.526, 7.997, 7.967], [13.577, 6.246, 1.256], [2.393, 3.381, 1.565], [3.818, 11.208, 2.35], [5.671, 8.487, 10.808], [0.45, 4.029, 6.11], [8.973, 3.917, 7.366], [7.635, 12.307, 13.791]], "Si": [[7.114, 3.804, 8.71], [7.814, 9.245, 10.661], [6.983, 2.946, 11.527], [9.324, 4.082, 13.746], [1.364, 4.934, 0.232], [8.001, 4.302, 5.334], [4.457, 9.024, 2.48], [5.906, 1.868, 4.287], [12.198, 4.83, 0.111], [13.377, 6.643, 9.655], [0.521, 4.186, 8.38], [9.016, 11.341, 12.223]], "Te": [[4.888, 0.293, 12.881], [8.857, 11.645, 2.125], [2.344, 8.652, 12.295], [0.685, 12.686, 2.734], [8.466, 8.847, 2.346], [11.131, 11.476, 7.656], [7.788, 7.976, 7.138], [3.759, 12.795, 9.001], [1.935, 0.517, 5.603], [2.73, 13.106, 11.553], [8.867, 0.52, 5.283], [0.893, 9.065, 4.019], [3.2, 6.042, 12.709], [4.195, 8.96, 6.644], [6.114, 8.931, 4.388], [5.281, 12.272, 6.212], [10.536, 9.336, 4.153], [1.25, 2.007, 9.429]]}}, "run_times": ["a learned potential's quench at 0.5 K/ps in LAMMPS, 4 melts to a run, 4 runs (400 to 401 atoms): 4,640 to 5,053 s each on 4 vCPUs (Intel Xeon).", "a learned potential's quench of 6 small cells in LAMMPS (80 atoms): 187 s on 4 vCPUs (Intel Xeon).", "r²SCAN-D3 relaxation, 6 runs (79 to 81 atoms): 96 to 230 s each on 16 vCPUs (AMD EPYC).", "r²SCAN-D3 single point, 6 runs (79 to 81 atoms): 10 to 23 s each on 16 vCPUs (AMD EPYC, Intel Xeon).", "HSE06 single point, 6 runs (79 to 81 atoms): 26 to 70 s each on 16 vCPUs (AMD EPYC, Intel Xeon)."]}